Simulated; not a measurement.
{"formula": "Ta2MnB2", "space_group": "Immm", "property": "magnetocrystalline anisotropy and orbital moments", "method": {"name": "r²SCAN with spin–orbit coupling, in the projected form, by second variation, summed by tetrahedra", "program": "dft", "known_error": "On 20 ferromagnetic metals in our tests, given their measured structures and orders, it had the measured easy direction for 16 and the anisotropy constant within a factor of two for 10, but another order can reverse its sign. r²SCAN has no unique form for spins that can tilt. On 60 random magnets with small cells, in the DFT code but with smearing, older PAW data and coarser k-meshes, the spin–orbit part in its multicollinear form, which we trust less, differed from the projected form's by a median of 21%, and had the other sign for 6. In the projected form, second variation came within 10% of self-consistent runs for 56 of the 58 of those that had both."}, "notes": ["With so heavy an element, second variation can be a third off a self-consistent result.", "The anisotropy is for 0 K, and includes the dipolar energy. We haven't tested the orbital moments against measurements.", "The remaining notes are on the crystal's structure and ground state.", "r²SCAN can give a metal moments that are too large, or that the real one lacks, and can choose the wrong order."], "caution": "The crystal's structure or ground state is in some doubt; see the notes after the results.", "structure": {"cell": {"a": 3.274, "b": 4.764, "c": 7.256}, "sites": [["Ta", "4i", 0, 0, 0.2915], ["Mn", "2b", 0, 0.5, 0.5], ["B", "4g", 0, 0.3061, 0]], "relaxed_in": "r²SCAN", "starting_structure": "a guess, made by putting other elements into a known structure and scaling its cell"}, "values": {"anisotropy_constant_MJ_per_m3": 3.65, "anisotropy_energy_meV_per_magnetic_atom": 1.3, "easy_axis": "b", "hard_axis": "a", "direction_is_clear_of_the_k_point_error": true, "orbital_moments_μB": {"spins along b": {"Ta": -0.006, "Mn": 0.06}, "spins along c": {"Ta": -0.003, "Mn": 0.026}}}, "ground_state": {"method": "r²SCAN", "program": "dft", "energy_above_hull_meV_per_atom": 42, "magnetic_order": "antiferromagnetic"}, "notes_on_the_results": {"notes": ["In the calculated order, spins are parallel out to 3.27 Å, and opposed in all of the Mn–Mn pairs at 4.64 Å and in none at 4.76 Å. The real crystal's pattern can be another.", "Spin–orbit coupling is added to the collinear state by second variation. In r²SCAN the spin moments within atomic spheres are Ta ±0.06, Mn ±2.04, B ±0.03 μB.", "The easiest direction is b. Spins along c cost 1.29 meV per magnetic atom more, and along a, the hardest, 2.99. The barrier between the first two is K = 3.65 MJ/m³, to within about 0.12 from the k-points and how they are summed.", "In meV per magnetic atom, the energy along c less that along b is made of +1.29 from spin–orbit coupling in second variation with smearing, −0.03 from removing the smearing and +0.02 from the dipolar fields between the atoms (without a sample's shape). Half the change in each element's spin–orbit energy is Ta +1.32, Mn +0.05, B +0.00. That splits what two elements cause together equally between them, and would add up to the first part if second order were exact.", "Orbital moments are means over a site's atoms, projected on orthogonalised (Löwdin) atomic orbitals, in second variation, and positive where parallel to the atom's spin.", "The dipolar part is summed over the spin density of the run without spin–orbit coupling. It leaves out each atom's field on itself, taking an atom to be all the points that lie nearest to it.", "In its projected form, r²SCAN sees the spin density only along the direction that is being tested, so a tilt of the spins away from that direction has no exchange field.", "The finest k-mesh has 11,880 points. The directions' energies are summed on it by tetrahedra, which have no smearing but converge more slowly with the k-mesh. The density, the spin and orbital moments and the elements' shares have a Gaussian smearing of 0.1 eV. The PAW data and the cutoff, of 528 eV, are the defaults of the DFT code.", "The remaining notes are on the crystal's structure and ground state.", "Another structure of this formula, one built by analogy with a form of Ta₂CrB₂, in space group P4/mbm, lies 32 meV per atom below the crystal.", "Against the structure on which the magnetic orders were first compared, the lowest one's relaxation strains the crystal by up to 1.1%."]}, "run_times": {"this_property": ["r²SCAN single point (10 atoms, 440 k-points, spin-polarised): 19 s on 4 vCPUs (Intel Xeon).", "NumPy and SciPy, dipolar sum over the spin density: 3 s on 4 vCPUs (Intel Xeon).", "r²SCAN single point with force-theorem magnetic anisotropy, continued from the converged state, 2 runs (10 atoms, 440 k-points, spin-polarised): 7.1 min (3,520-point k-mesh for the non-self-consistent bands) and 15 min (11,880-point k-mesh for the non-self-consistent bands) on 4 vCPUs (Intel Xeon).", "Together these used 91 vCPU-minutes."]}}